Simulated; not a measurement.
{"property": "nucleation of a metal on a surface: a small cluster, flat against heaped", "metal": "Ru", "atoms": 5, "substrate": "bare TiN(100)", "series": ["Ru clusters on bare TiN(100), by the number of atoms", "Clusters of 5 atoms on bare TiN(100), by the metal", "Clusters of 5 Ru atoms, by the substrate"], "slab": "The slab was cut from the bulk crystal, with 4 atomic layers. The lowest 2 are held at the bulk's places. Its cell has 104 atoms. ", "method": "Plane-wave PAW DFT, with a dipole correction, a 3×3 k-mesh and 0.15 eV of Gaussian smearing, from which the energies are extrapolated to none. r²SCAN+rVV10 (cutoff 510 eV) chose the structures. RPBE (510 eV) and PBEsol (510 eV) relaxed those again wherever they give a value, with no wider search. All are on r²SCAN+rVV10's lattice. In the DFT code each final energy had a search for lower electronic states with collinear spins, which doesn't try every magnetic order. There is no spin–orbit, zero-point or thermal term, and no vibrations were calculated. The free atom is in each method's lowest state, which needn't be the real atom's.", "search": "The learned potentials PET-MAD-S v1.6.0 and PET-OMat-S v1.0.0 (with D3) and a third one relaxed 470 random, grown and altered starts, and any that split or came within 4.3 Å of its periodic image was dropped. r²SCAN+rVV10 at 450 eV on a 2×2 k-mesh shifted off Γ began to relax 25 of their low structures, and went on with 3, of which 2 had the full settings. A potential also chose some of the relaxations' steps, but every structure here ends on DFT's own forces (at most 0.06 eV/Å, or 0.08 in the other relaxed methods).", "definitions": "A cluster is heaped if an atom sits on top of others, or stands over 1.2 Å above one and clearly further from the slab, so an upright one counts. Any other is called flat, and can be tilted, puckered or even three-dimensional. Either may be a saddle. One under which a bond of the slab has parted counts apart, as reacted. Reactions, alloying and defects weren't searched for. But for their difference, the energies are of the lower of flat and heaped, and a positive binding is a gain.", "known_errors": "This method missed our own marks against measurements. In r²SCAN+rVV10, dimers' binding on metals had a median error of 47% (0.09 eV; always guessing the measured median gives 34%), too strong in 6 of 14, with the right sign in 10 of 11 changes over 0.1 eV. Lone atoms' binding, nearly all on metals, had a median error of 26% (0.53 eV; always guessing the measured median gives 15%), too strong in 21 of 26, with the right sign in 48 of 62 changes over 0.1 eV. Whether the flat cluster of six is the lower gave the observed wetting in 50 of 59 pairs, and wrongly said 'wets' in 9 and 'does not wet' in 0, while guessing that metals alone are wetted gets 50. No nitride, silica or passivated face was among these. A search of twice the effort from another seed, on 25 random pairs of this sort, ended over 0.1 eV lower for 8 of 129 structures and as much higher for 1 (by at most 1.2 eV, or 11% of that one's binding against free atoms). It found 6 forms that the first hadn't, and missed 3. With a denser mesh (and a metal one layer thicker) or a wider sheet, the binding per atom of 12 clusters of four against free atoms moved by at most 0.09 eV (2%). Heaped less flat moved by at most 0.11 eV (10% of its mean size), but for one case whose new search missed the lowest heap, by 2.0 eV.", "energies_eV": {"heaped less flat, for the whole cluster (positive if flat is lower)": {"r²SCAN+rVV10": -0.86, "RPBE": -0.99, "PBEsol": -0.69}, "binding per atom, against lone adatoms": {"r²SCAN+rVV10": 1.17, "RPBE": 1.11, "PBEsol": 1.29}, "binding of the last atom, against a lone adatom": {"r²SCAN+rVV10": 2.16, "RPBE": 2.14, "PBEsol": 2.08}, "energy per atom over the bulk metal": {"r²SCAN+rVV10": 1.85, "RPBE": 1.72, "PBEsol": 1.93}, "binding per atom, against free atoms": {"r²SCAN+rVV10": 4.82, "RPBE": 4.26, "PBEsol": 5.84}, "binding against two clusters, of 3 and 2 atoms": {"r²SCAN+rVV10": 2.55, "RPBE": 2.53, "PBEsol": 2.75}}, "agreement_on_the_sign": {"heaped less flat, for the whole cluster (positive if flat is lower)": "all 3 methods agree", "binding per atom, against lone adatoms": "all 3 methods agree"}, "structures_in_r²SCAN+rVV10": {"surface_cell_ang": [[10.77, 0.0], [0.0, 10.77]], "flat": {"shape": "planar", "raised_atoms": 0, "distances_between_neighbours_ang": [2.4, 2.4, 2.43, 2.47, 2.5], "each_atom's_nearest_in_the_slab_ang": ["N 1.98", "N 2.00", "N 1.99", "N 1.99", "N 1.98"], "heights_over_the_clean_slab's_highest_atom_but_H_ang": [1.79, 1.85, 1.85, 1.83, 1.76], "largest_move_of_a_slab_atom_but_H_ang": 0.18, "bader_charge_e": -0.85, "atoms'_Hirshfeld_moments_muB": [-0.1, 1.1, 0.7, 0.4, -0.1], "moment_of_the_cell_muB": 1.7, "work_function_eV": 4.16, "binding_within_the_cluster_lifted_off_and_frozen_eV": 11.9, "binding_of_that_frozen_cluster_to_the_slab_eV": 11.32, "distance_to_its_periodic_image_ang": 5.1, "atoms_from_its_middle_ang": ["Ru -0.38 0.91 -0.02", "Ru 0.13 -2.50 0.03", "Ru -1.84 -1.08 0.03", "Ru 1.52 -0.55 0.02", "Ru 0.57 3.22 -0.06"], "nearest_slab_atoms_ang": ["N 1.10 3.77 -1.89", "N -0.66 1.23 -1.96", "N -2.30 -1.25 -1.90", "N 1.91 -0.41 -1.93", "N 0.22 -2.93 -1.92", "Ti -1.07 3.35 -1.81", "Ti 1.53 1.70 -1.83", "Ti -0.20 -0.83 -1.93", "Ti 2.37 -2.54 -1.91", "Ti -2.77 0.87 -1.92", "Ti -1.92 -3.39 -1.91", "Ti 0.63 -4.96 -1.87", "Ti 3.97 0.00 -1.92", "Ti -4.37 -1.66 -1.93", "Ti 3.17 4.18 -1.95"]}, "heaped": {"shape": "three-dimensional", "raised_atoms": 1, "distances_between_neighbours_ang": [2.48, 2.48, 2.48, 2.48, 2.56, 2.56, 2.56, 2.57], "each_atom's_nearest_in_the_slab_ang": ["Ti 3.54", "N 1.99", "N 1.99", "N 1.99", "N 1.99"], "heights_over_the_clean_slab's_highest_atom_but_H_ang": [3.49, 1.79, 1.79, 1.79, 1.79], "largest_move_of_a_slab_atom_but_H_ang": 0.17, "bader_charge_e": -1.05, "atoms'_Hirshfeld_moments_muB": [1.0, 0.1, -0.6, 0.8, 0.2], "moment_of_the_cell_muB": 0.9, "work_function_eV": 4.01, "binding_within_the_cluster_lifted_off_and_frozen_eV": 13.48, "binding_of_that_frozen_cluster_to_the_slab_eV": 10.6, "distance_to_its_periodic_image_ang": 7.3, "atoms_from_its_middle_ang": ["Ru 0.00 0.00 1.36", "Ru -0.36 1.78 -0.34", "Ru 1.77 0.36 -0.34", "Ru -1.78 -0.36 -0.34", "Ru 0.36 -1.78 -0.34"], "nearest_slab_atoms_ang": ["N -0.43 2.11 -2.30", "N 0.42 -2.12 -2.30", "N -2.12 -0.42 -2.30", "N 2.11 0.42 -2.30", "Ti 0.00 0.00 -2.18", "Ti 2.53 -1.69 -2.15", "Ti 1.69 2.53 -2.15", "Ti -1.70 -2.54 -2.15", "Ti -2.54 1.69 -2.15", "Ti 4.15 0.83 -2.20", "Ti -0.84 4.16 -2.21", "Ti 0.83 -4.16 -2.21", "Ti -4.17 -0.84 -2.21"]}}, "lone_adatom": {"binding_against_the_free_atom_eV": {"r²SCAN+rVV10": 3.64, "RPBE": 3.14, "PBEsol": 4.56}, "in_r²SCAN+rVV10": {"each_atom's_nearest_in_the_slab_ang": ["N 1.92"], "heights_over_the_clean_slab's_highest_atom_but_H_ang": [1.67], "largest_move_of_a_slab_atom_but_H_ang": 0.2, "bader_charge_e": -0.47, "atoms'_Hirshfeld_moments_muB": [0.0], "moment_of_the_cell_muB": 0.0, "work_function_eV": 2.92}}, "free_atom's_unpaired_electrons": {"r²SCAN+rVV10": 4.0, "RPBE": 4.0, "PBEsol": 4.0}, "bulk_metal_cohesive_energy_eV": {"r²SCAN+rVV10": 6.67, "RPBE": 5.98, "PBEsol": 7.77}, "clean_slab_in_r²SCAN+rVV10": {"work_function_eV": 2.77}, "other_runs": "Those of the lone adatom, the clean slab and the other references are in this pair's record of two atoms, and each smaller cluster's in its own.", "run_times": ["relaxations with a learned potential, and not DFT, 5 runs (109 atoms): 1 to 15 s each on one shared H100.", "search for a cluster's structures on the learned potential PET-MAD-S v1.6.0 (109 atoms): 537 s on 8 vCPUs (AMD EPYC).", "search for a cluster's structures on the learned potential PET-OMat-S v1.0.0 (109 atoms): 358 s on 8 vCPUs (AMD EPYC).", "r²SCAN+rVV10 points of a first look at a cluster, in the DFT code, 10 runs (109 atoms): 156 to 486 s each on 16 vCPUs (AMD EPYC).", "r²SCAN+rVV10 points of a first look at a cluster (first steps chosen on PET-MAD-S v1.6.0, corrected to them), in the DFT code, 9 runs (109 atoms): 163 to 334 s each on 16 vCPUs (AMD EPYC, Intel Xeon).", "r²SCAN+rVV10 points of a first look at a cluster (first steps chosen on PET-OMat-S v1.0.0, corrected to them), in the DFT code, 6 runs (109 atoms): 170 to 221 s each on 16 vCPUs (AMD EPYC).", "r²SCAN+rVV10 points that relax a cluster (first steps chosen on PET-OMat-S v1.0.0, corrected to them), in the DFT code, 2 runs (109 atoms): 288 to 388 s each on 16 vCPUs (AMD EPYC).", "r²SCAN+rVV10 points that relax a cluster (first steps chosen on PET-MAD-S v1.6.0, corrected to them), in the DFT code (109 atoms): 323 s on 16 vCPUs (AMD EPYC).", "r²SCAN+rVV10 points that relax a cluster, with the search for lower states (first steps chosen on PET-OMat-S v1.0.0, corrected to them), in the DFT code, 2 runs (109 atoms): 738 to 2,537 s each on 32 vCPUs (AMD EPYC).", "RPBE points that relax a cluster, with the search for lower states (first steps chosen on PET-OMat-S v1.0.0, corrected to them), in the DFT code, 2 runs (109 atoms): 518 to 729 s each on 32 vCPUs (AMD EPYC).", "PBEsol points that relax a cluster, with the search for lower states (first steps chosen on PET-OMat-S v1.0.0, corrected to them), in the DFT code, 2 runs (109 atoms): 398 to 553 s each on 32 vCPUs (AMD EPYC).", "r²SCAN+rVV10 single points of a cluster lifted off its slab, with the search for lower states, in the DFT code, 2 runs (5 atoms): 650 to 1,032 s each on 8 vCPUs (AMD EPYC)."]}